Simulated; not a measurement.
{"series": "Ordered monolayers: R–C≡CH → RCC* + ½ H₂; bare Cu(111); 5.21 molecules per nm²", "what_changes": "the tail", "about": "These values are gathered from the members' own records, and the series may have further members that aren't given here. A pair of members is compared in the methods that have both. The methods disagree on it if two put it in opposite orders, each by more than any stated margin, and it's otherwise too close to tell if one is within that margin. Signs are counted likewise. A percentage is null where the mean size is within the margin. Agreement between methods doesn't show that they're right.", "quantities": [{"quantity": "the energy of the equation, per molecule, in eV", "methods_and_checks": ["Plane-wave PAW DFT in VASP 6.6.1, at 0 K with no vibrations. rev-vdW-DF2 relaxed the structures, and r²SCAN+rVV10, optB88-vdW and BEEF-vdW are single points on those. These calculations missed our marks against measured monolayers, as their changes of work function are off by 69 to 87%, mostly too negative, and their energies are unchecked. A second, harder search of 55 random layers found a packing over 0.1 eV lower for 3 of them, by up to 0.3 eV (16%). It moved their changes of work function, which depend strongly on the packing, by about 0.14 eV (12%) on average, and by up to 1.6 eV."], "members": [{"member": "R = butyl", "rev-vdW-DF2": -0.92, "r²SCAN+rVV10": -1.2, "optB88-vdW": -0.99, "BEEF-vdW": -0.45}, {"member": "R = phenyl", "rev-vdW-DF2": -0.96, "r²SCAN+rVV10": -1.25, "optB88-vdW": -1.06, "BEEF-vdW": -0.39}, {"member": "R = octyl", "rev-vdW-DF2": -1.26, "r²SCAN+rVV10": -1.56, "optB88-vdW": -1.49, "BEEF-vdW": -0.64}, {"member": "R = dodecyl", "rev-vdW-DF2": -1.6, "r²SCAN+rVV10": -1.93, "optB88-vdW": -1.97, "BEEF-vdW": -0.86}, {"member": "R = octadecyl", "rev-vdW-DF2": -2.12, "r²SCAN+rVV10": -2.47, "optB88-vdW": -2.7, "BEEF-vdW": -1.19}], "agreement": {"margin": 0.1, "all methods": {"on_each_member's_sign": {"agree": 5, "disagree": 0}, "on_each_pair's_order": {"agree": 9, "disagree": 0, "too_close_to_tell": 1}}, "r²SCAN+rVV10 against rev-vdW-DF2": {"on_each_member's_sign": {"agree": 5, "disagree": 0}, "on_each_pair's_order": {"agree": 9, "disagree": 0, "too_close_to_tell": 1}, "mean_difference": -0.31, "mean_absolute_difference_as_percent_of_the_mean_size": 22.6, "mean_absolute_difference_in_changes_between_members_as_percent_of_their_mean_size": 5.9}, "optB88-vdW against rev-vdW-DF2": {"on_each_member's_sign": {"agree": 5, "disagree": 0}, "on_each_pair's_order": {"agree": 9, "disagree": 0, "too_close_to_tell": 1}, "mean_difference": -0.27, "mean_absolute_difference_as_percent_of_the_mean_size": 19.7, "mean_absolute_difference_in_changes_between_members_as_percent_of_their_mean_size": 42.4}, "BEEF-vdW against rev-vdW-DF2": {"on_each_member's_sign": {"agree": 5, "disagree": 0}, "on_each_pair's_order": {"agree": 9, "disagree": 0, "too_close_to_tell": 1}, "mean_difference": 0.666, "mean_absolute_difference_as_percent_of_the_mean_size": 48.5, "mean_absolute_difference_in_changes_between_members_as_percent_of_their_mean_size": 35.9}}}, {"quantity": "the change of work function, in eV", "methods_and_checks": ["Plane-wave PAW DFT in VASP 6.6.1, at 0 K with no vibrations. rev-vdW-DF2 relaxed the structures, and r²SCAN+rVV10, optB88-vdW and BEEF-vdW are single points on those. These calculations missed our marks against measured monolayers, as their changes of work function are off by 69 to 87%, mostly too negative, and their energies are unchecked. A second, harder search of 55 random layers found a packing over 0.1 eV lower for 3 of them, by up to 0.3 eV (16%). It moved their changes of work function, which depend strongly on the packing, by about 0.14 eV (12%) on average, and by up to 1.6 eV."], "members": [{"member": "R = butyl", "rev-vdW-DF2": -2.02, "r²SCAN+rVV10": -2.1, "optB88-vdW": -1.97, "BEEF-vdW": -1.87}, {"member": "R = phenyl", "rev-vdW-DF2": -1.84, "r²SCAN+rVV10": -1.92, "optB88-vdW": -1.76, "BEEF-vdW": -1.69}, {"member": "R = octyl", "rev-vdW-DF2": -1.95, "r²SCAN+rVV10": -2.04, "optB88-vdW": -1.86, "BEEF-vdW": -1.81}, {"member": "R = dodecyl", "rev-vdW-DF2": -1.94, "r²SCAN+rVV10": -2.02, "optB88-vdW": -1.85, "BEEF-vdW": -1.8}, {"member": "R = octadecyl", "rev-vdW-DF2": -1.92, "r²SCAN+rVV10": -2.01, "optB88-vdW": -1.86, "BEEF-vdW": -1.79}], "agreement": {"margin": 0.3, "all methods": {"on_each_member's_sign": {"agree": 5, "disagree": 0}, "on_each_pair's_order": {"agree": 0, "disagree": 0, "too_close_to_tell": 10}}, "r²SCAN+rVV10 against rev-vdW-DF2": {"on_each_member's_sign": {"agree": 5, "disagree": 0}, "on_each_pair's_order": {"agree": 0, "disagree": 0, "too_close_to_tell": 10}, "mean_difference": -0.084, "mean_absolute_difference_as_percent_of_the_mean_size": 4.3, "mean_absolute_difference_in_changes_between_members_as_percent_of_their_mean_size": null}, "optB88-vdW against rev-vdW-DF2": {"on_each_member's_sign": {"agree": 5, "disagree": 0}, "on_each_pair's_order": {"agree": 0, "disagree": 0, "too_close_to_tell": 10}, "mean_difference": 0.074, "mean_absolute_difference_as_percent_of_the_mean_size": 3.8, "mean_absolute_difference_in_changes_between_members_as_percent_of_their_mean_size": null}, "BEEF-vdW against rev-vdW-DF2": {"on_each_member's_sign": {"agree": 5, "disagree": 0}, "on_each_pair's_order": {"agree": 0, "disagree": 0, "too_close_to_tell": 10}, "mean_difference": 0.142, "mean_absolute_difference_as_percent_of_the_mean_size": 7.3, "mean_absolute_difference_in_changes_between_members_as_percent_of_their_mean_size": null}}}]}